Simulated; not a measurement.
{"title": "Ordered monolayers of R–SH (R = octadecyl) on bare monoclinic HfO₂(001)", "method": "Plane-wave PAW DFT in VASP 6.6.1, at 0 K with no vibrations. rev-vdW-DF2 relaxed the structures, and r²SCAN+rVV10, optB88-vdW and BEEF-vdW are single points on those. The three vdW-DFs use VASP's recommended PAW datasets at 500 eV, and r²SCAN+rVV10 harder ones at 600 eV. The single points have real-space projectors, a dipole correction and on a metal a finer mesh of k-points than the relaxations. Smearing is Gaussian, of 0.15 eV on a metal and otherwise 0.03, and energies are extrapolated to none. At each density, rigid molecules with extended chains were packed from random starts, the learned potential PET-MAD-S with D3 relaxed and varied the best of those, and DFT relaxed the lowest few. The free molecule is the lowest of up to four conformers, with its chain extended. A second search on the potential began from the lowest arrangements of the heads and their protons that it had found with ethyl tails.", "known_errors": "This kind of calculation missed our marks against measured monolayers, each of which was compared at its measured density, or else at the one with the lowest energy per molecule. For 33 layers the change of work function was off by 0.5 to 0.6 eV (69 to 87%, by the functional), mostly too negative, which is about as poor as guessing one value. Only 8 of those were measured from a clean face, and there rev-vdW-DF2 was off by 0.4 eV (56%). The tilts of 22 were off by 23° (109%), mostly too large. The thicknesses of 13 were off by 18%, and the densities of 18 by 19%, both mostly too small. The energies are unchecked. A second, harder search of 55 random layers found a packing over 0.1 eV lower for 3 of them, by up to 0.3 eV (16%). It moved their changes of work function, which depend strongly on the packing, by about 0.14 eV (12%) on average, and by up to 1.6 eV. Finer k-points moved 16 layers' energies by at most 0.02 eV (0.3% on average). The layer is a perfect crystal with at most three molecules in its cell, on a flat face. So small a cell can space the heads unevenly, which overstates a layer's crowding. A real layer has disordered chains, domains and pinholes, and may rebuild the face, as thiolates do on Cu, Ag and Au by binding adatoms. The search started from the stated form of the head, with acidic protons free to move, so another form may be lower. No barrier to forming the layer, or to its falling apart, was calculated. The energies leave out the entropy that a gas loses on binding, and any solvent, so they don't by themselves say which density forms. ", "face": {"name": "bare monoclinic HfO₂(001)", "made": "The slab was cut from the bulk crystal, with 4 trilayers, of which the lowest is held. Its back is bare and relaxed. It keeps the lattice constants of r²SCAN+rVV10, and was relaxed again in each layer's own cell.", "reference": "In some cells the clean face takes another form, which in rev-vdW-DF2 lowers its energy by 0.26 eV per nm², and changes its work function by +0.32 eV. The energies and changes of work function all count from that form, whose gain per area and vacuum level are from runs in one such cell."}, "molecule": {"formula": "C₁₈H₃₈S", "smiles": "SCCCCCCCCCCCCCCCCCC", "R": "octadecyl"}, "equation": "R–SH → RS* + H*", "notation": "* marks what is on the face, and a negative energy is downhill from the clean face and the gas. The H* is on one of the face's anions. A tilt is from the face's normal, and the thickness runs from the clean face's highest atom to each molecule's highest, both other than H, and is averaged over the cell's molecules. The change of work function is that of the vacuum level over the face, against that under the slab. It leaves out band bending.", "layers": [{"molecules_per_nm²": 3.79, "area_per_molecule_Å²": 26.4, "molecules_in_the_cell": 1, "k_points": "3×3", "energy_of_the_equation_per_molecule_eV": {"rev-vdW-DF2": -2.94, "r²SCAN+rVV10": -3.2, "optB88-vdW": -3.61, "BEEF-vdW": -2.08}, "energy_per_area_in_rev-vdW-DF2_eV_per_nm²": -11.1, "change_of_work_function_eV": {"rev-vdW-DF2": -1.53, "r²SCAN+rVV10": -1.51, "optB88-vdW": -1.52, "BEEF-vdW": -1.46}, "tilt_of_each_tail_degrees": [49], "thickness_Å": 16.3, "gauche_bonds_within_the_cell's_tails": 0, "each_molecule's_bonds_to_the_face_Å": ["S–Hf 2.59, S–Hf 3.00"], "packings_relaxed_with_the_potential": 175, "DFT's_other_packings_above_it_eV_per_molecule": [0.05, 0.09]}, {"molecules_per_nm²": 2.53, "area_per_molecule_Å²": 39.6, "molecules_in_the_cell": 2, "k_points": "2×3", "energy_of_the_equation_per_molecule_eV": {"rev-vdW-DF2": -2.86, "r²SCAN+rVV10": -3.11, "optB88-vdW": -3.54, "BEEF-vdW": -2.16}, "energy_per_area_in_rev-vdW-DF2_eV_per_nm²": -7.2, "change_of_work_function_eV": {"rev-vdW-DF2": -0.95, "r²SCAN+rVV10": -0.93, "optB88-vdW": -0.94, "BEEF-vdW": -0.88}, "tilt_of_each_tail_degrees": [65, 64], "thickness_Å": 11.4, "gauche_bonds_within_the_cell's_tails": 0, "each_molecule's_bonds_to_the_face_Å": ["S–Hf 2.50", "S–Hf 2.47"], "packings_relaxed_with_the_potential": 455, "DFT's_other_packings_above_it_eV_per_molecule": [0.03, 0.05, 0.05, 0.08], "notes_on_the_results": {"doubts": ["One of the face's O has moved by 2.2 Å under the layer, and the values include that change of the face."]}}], "between_the_densities": {"molecules_per_nm²_with_the_lowest_energy_per_molecule": {"rev-vdW-DF2": 3.79, "r²SCAN+rVV10": 3.79, "optB88-vdW": 3.79, "BEEF-vdW": 2.53}, "one_density_is_within_0.05_eV_of_the_lowest_in_every_method": false, "energy_of_each_added_molecule_eV": {"from 2.53 to 3.79 per nm²": {"rev-vdW-DF2": -3.1, "r²SCAN+rVV10": -3.4, "optB88-vdW": -3.7, "BEEF-vdW": -1.9}}, "note": "An added molecule's energy is a small difference between two layers, which magnifies their errors several times."}, "structure_of_one_layer": {"molecules_per_nm²": 3.79, "cell_Å": [[5.089, 0.0, 0.0], [0.0, 5.184, 0.0], [0.0, 0.0, 54.0]], "atoms_Å": ["O 4.04 3.69 1.00 held", "O 1.29 1.03 1.26 held", "Hf 2.81 4.95 1.89 held", "Hf 0.11 2.40 2.10 held", "O 1.55 3.67 2.67 held", "O 3.63 1.30 3.00 held", "O 3.94 3.97 3.57", "O 0.85 1.62 4.02", "Hf 2.48 2.81 4.46", "Hf 4.74 0.22 4.83", "O 1.27 4.22 5.25", "O 3.17 1.30 5.75", "O 3.62 3.83 6.15", "O 0.40 0.92 6.73", "Hf 2.08 4.96 7.08", "Hf 4.30 2.37 7.50", "O 0.90 3.50 7.83", "O 2.77 1.25 8.40", "O 3.22 3.91 8.77", "O -0.03 1.74 9.43", "Hf 1.61 2.90 9.75", "Hf 3.95 0.16 10.04", "O 0.53 4.37 10.43", "O 2.46 1.38 10.95", "S 3.05 4.06 12.10", "C 4.40 2.99 12.71", "C 4.05 2.15 13.94", "C 5.26 1.34 14.39", "C 4.98 0.40 15.57", "C 6.23 -0.33 16.04", "C 5.97 -1.30 17.19", "C 7.24 -1.98 17.71", "C 6.99 -2.95 18.86", "C 8.27 -3.59 19.39", "C 8.03 -4.57 20.54", "C 9.32 -5.19 21.08", "C 9.10 -6.17 22.23", "C 10.40 -6.77 22.76", "C 10.20 -7.74 23.93", "C 11.51 -8.34 24.44", "C 11.34 -9.31 25.61", "C 12.66 -9.88 26.12", "C 12.49 -10.87 27.27", "H 4.71 2.32 11.89", "H 5.27 3.63 12.93", "H 3.21 1.46 13.72", "H 3.70 2.81 14.76", "H 6.08 2.03 14.66", "H 5.63 0.73 13.54", "H 4.20 -0.32 15.28", "H 4.55 0.99 16.41", "H 6.68 -0.88 15.18", "H 6.99 0.41 16.35", "H 5.49 -0.75 18.03", "H 5.24 -2.07 16.88", "H 7.96 -1.21 18.03", "H 7.73 -2.52 16.87", "H 6.48 -2.42 19.68", "H 6.29 -3.74 18.53", "H 8.97 -2.80 19.72", "H 8.78 -4.12 18.56", "H 7.50 -4.05 21.36", "H 7.35 -5.38 20.20", "H 9.85 -5.70 20.25", "H 10.00 -4.38 21.41", "H 8.57 -5.66 23.05", "H 8.43 -6.99 21.89", "H 11.08 -5.95 23.08", "H 10.93 -7.29 21.94", "H 9.52 -8.56 23.61", "H 9.68 -7.22 24.76", "H 12.03 -8.86 23.61", "H 12.19 -7.52 24.74", "H 10.81 -8.80 26.44", "H 10.67 -10.14 25.30", "H 13.32 -9.05 26.43", "H 13.18 -10.38 25.28", "H 13.45 -11.28 27.60", "H 11.84 -11.72 26.97", "H 12.01 -10.38 28.14", "H 2.34 1.32 11.91"]}, "run_times": ["rev-vdW-DF2 relaxation of a molecule in VASP, with the learned potential PET-MAD-S choosing the steps, 2 runs (57 atoms): 484 to 577 s each on 32 vCPUs (AMD EPYC).", "single points of a molecule in VASP, in rev-vdW-DF2, optB88-vdW, BEEF-vdW (57 atoms): 556 s on 32 vCPUs (AMD EPYC).", "single points of a molecule in VASP, in r²SCAN+rVV10 (57 atoms): 564 s on 32 vCPUs (AMD EPYC).", "search over packings with the learned potential PET-MAD-S and D3, 6 runs (33 to 81 atoms): 91 to 409 s each on 16 vCPUs (AMD EPYC, Intel Xeon).", "rev-vdW-DF2 relaxation in VASP, with the learned potential PET-MAD-S choosing the steps, 9 runs (72 to 186 atoms): 425 to 19,493 s each on 32 vCPUs (AMD EPYC, Intel Xeon).", "rev-vdW-DF2 relaxation in VASP, with the learned potential PET-MAD-S choosing the steps, 2 runs (24 atoms): 344 to 632 s each on 16 vCPUs (AMD EPYC, Intel Xeon).", "single points in VASP, in rev-vdW-DF2, optB88-vdW, BEEF-vdW, 3 runs (72 to 186 atoms): 287 to 2,295 s each on 32 vCPUs (AMD EPYC).", "single points in VASP, in r²SCAN+rVV10, 4 runs (24 to 186 atoms): 340 to 3,567 s each on 32 vCPUs (AMD EPYC).", "single points in VASP, in rev-vdW-DF2, with spin, 2 runs (81 to 186 atoms): 215 to 1,902 s each on 32 vCPUs (AMD EPYC).", "single points in VASP, in rev-vdW-DF2, optB88-vdW, BEEF-vdW (24 atoms): 328 s on 16 vCPUs (AMD EPYC).", "search over packings with the learned potential PET-MAD-S and D3, 7 runs (90 to 186 atoms): 448 to 2,930 s each on 32 vCPUs (AMD EPYC, Intel Xeon).", "rev-vdW-DF2 relaxation in VASP, with no result as it passed its time limit: 39,604 s on 32 vCPUs (AMD EPYC).", "rev-vdW-DF2 relaxation in VASP, with the learned potential PET-MAD-S choosing the steps (186 atoms): 4,333 s on 60 vCPUs (AMD EPYC)."]}